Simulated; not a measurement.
{"series": "Thermal ALD on tetragonal MoSi₂(112) with SiH2I2", "what_changes": "the metal's precursor", "about": "These values are gathered from the members' own records, and the series may have further members that aren't given here. A pair of members is compared in the methods that have both. The methods disagree on it if two put it in opposite orders, each by more than any stated margin, and it's otherwise too close to tell if one is within that margin. Signs are counted likewise. A percentage is null where the mean size is within the margin. Agreement between methods doesn't show that they're right.", "quantities": [{"quantity": "the lowest temperature at which the film grows, limited or not, in K", "methods_and_checks": ["Our own mean-field simulations of thermal ALD on one face of the film, every 25 °C from 50 to 650 °C, with rate constants from plane-wave DFT: rev-vdW-DF2's structures and vibrations, and each functional's single points. Doses are 10 Pa of the precursor for 2 s and 100 Pa of each co-reactant for 10 s. optB88-vdW is close kin to rev-vdW-DF2, and RPBE has no dispersion, which can give a molecule a false barrier to landing. The model has only the film's own surface and buries free carbon only where a quantity says so, so it can miss the decomposition that ends a real window. It assumes that by-products never return, so that an uphill cycle can run, that a dose of Si or B limits itself, and that just one layer of a compound film can react in a cycle, and mixes freely. It also assumes that H and a co-reactant's own species don't crowd the precursor's, though in DFT's layers they do. Many windows rest on that, so a note gives rev-vdW-DF2's value with shared crowding where it differs. Each cycle has its own list of steps, whose choice can change a carbon-bearing precursor's growth hundreds of times, and decide whether there is any. A full layer can jam, since a step's products need their whole size in it, which can give a false lack of growth. Growth counts as the film's where it's near its composition, the precursor doesn't go on depositing with its residues, and no one foreign solid stays favoured, with over one atom a nm² of its foreign elements on the face, through all the doses (in unlimited growth, the precursor's) of the last cycle, or of most of the last ones where they swing. One usually is after some dose, so a real film may be impure. Growth doesn't count as self-limited where a longer dose of the precursor, or of a co-reactant with Al or Zn, was found to raise the deposit steeply, to several layers. All four functionals put every checked deposition from a halide, a carbonyl or RuO4 too far uphill, by about half of its enthalpy's mean size, so a lack of growth, or etching, may be false even where they agree. This model missed our pass mark against published processes (70% of each outcome right, and temperatures within 50 K, better than guessing their median and 75% in order). So did an earlier version, whose cases guided its changes. It ran at its own doses, on flat faces, and is fitted to no case, but wasn't built blind to any. Growth counted, self-limited or not, at any temperature that the paper tried, unless one foreign solid stayed favoured. The figures are rev-vdW-DF2's. Its new cases are too few for a pass. Of 6 processes that grew the metal, it grew it in 3, but all of those are just old cases with one more dose. In 6 that grew an oxide or a nitride, it grew no metal, but nothing else either. For 7 precursors, its temperatures of decomposition were a mean 219 K from the published ones (42% of the absolute temperature; +162 K with its sign), or 120 K (23%; +40 K) if their carbon can become graphite, against 85 K for guessing their median. Many of the published ones are only upper bounds, and one is disputed. On the old cases, which are no test of the changes, it grew the metal in 19 of the 24 that did (RPBE in 4, and rev-vdW-DF2 in 2 if every adsorbate crowds every other), and wrongly in 3 of the 11 that didn't. It was off by 78 K (16%; +58 K) in 18 lowest reported temperatures of growth, against 47 K for guessing, and by 267 K (50%; +255 K) in 8 of decomposition, or 126 K (24%; +37 K) with graphite, against 86 K. Temperatures outside 50 to 650 °C count as those ends, and without graphite 9 of the 15 precursors didn't decompose below 650 °C. Most of the processes that grew the metal burn the ligands of Ru, Rh or Ir, and none confirms the model's growth from a chloride, or of a silicide or an aluminide. The model also missed our pass mark on published processes for Co, Cu, Ni, Pt, W and four nitrides, with no silicide or aluminide among them. They were listed beforehand, but the model was then changed after runs on closely related cycles, and a few weren't calculated. In rev-vdW-DF2 it grew the metal in 13 of 15 that did (7 if every adsorbate crowds every other, and 4 in RPBE), though two of those were only a Cu precursor's own decomposition. The count stayed at 13 until more of nitrogen's steps were added, which made it 14, but that came after these results had been seen, so the gain is no test. It grew the metal in just 2 of 12 more that had been set aside as poorer tests. It grew a conducting nitride in 2 of 10 that did, and only from 450 °C. Of 28 that gave an oxide, another nitride or nothing, it wrongly grew the conductor in 11 (4 with that crowding), and nothing in 14. With O₂ or O₃ as the only co-reactant, all 12 processes of Co, Cu, Ni and W really gave oxides, but it gave the metal in 7. It was off by a mean 122 K (23% of the absolute temperature; +89 K with its sign) in 11 lowest reported temperatures of growth, most of all on the nitrides, against 79 K for guessing their median. In 11 temperatures of decomposition, many only bounds and none on Cu or Ni, it was off by 264 K (51%; +264 K), or 135 K (26%; +84 K) with graphite, against 66 K. Those figures count as 650 °C the 2 that didn't grow below that, and the 7 that didn't decompose (1 with graphite)."], "members": [{"member": "Mo((CH3)3CN)2(N(CH3)2)2", "note": "None up to 923 K in rev-vdW-DF2, r²SCAN+rVV10, optB88-vdW and RPBE. Any metal from the precursor by itself grows at this compound face's rates, though it would soon cover the face, so such growth may be false. The precursor's carbon has no sink in the model's main runs, so any that stays shuts the face, and limits the growth by assumption. A lack of deposition by the precursor alone, or a window's upper end, is therefore no sign that it's stable. In the other limit, if its carbon can also become graphite with no barrier, which may be too easy, the precursor alone first goes on depositing at 500 °C in rev-vdW-DF2. Only bare C atoms and chains become graphite, so any other fragments can jam the face, and delay that by over 100 K. Near or below the simulated amounts of N* and Si*, DFT's layers rebuild the face or react, so their saturation is unsure, and a real face may go on reacting."}, {"member": "Mo(C6H6)2", "note": "None up to 923 K in RPBE. With shared crowding, none. The cycles already deposit from 573 K in rev-vdW-DF2 (solid SiC), 623 K in r²SCAN+rVV10 (solid SiC) and 573 K in optB88-vdW (solid SiC), and only the favouring of that solid keeps this from counting. How much of it would form wasn't calculated. At 400 °C rev-vdW-DF2 favours solid C after Mo(C6H6)2, by 0.57 eV an atom. The model keeps such atoms on top, for another dose to remove, so a real film may be less pure, or that solid. Any metal from the precursor by itself grows at this compound face's rates, though it would soon cover the face, so such growth may be false. The precursor's carbon has no sink in the model's main runs, so any that stays shuts the face, and limits the growth by assumption. A lack of deposition by the precursor alone, or a window's upper end, is therefore no sign that it's stable. In the other limit, if its carbon can also become graphite with no barrier, which may be too easy, the precursor alone still stops up to 650 °C in rev-vdW-DF2. Other residues, or fragments that don't reach bare C, can still shut the face, so that is no sign of stability either. Near or below the simulated amounts of Si*, DFT's layers rebuild the face or react, so their saturation is unsure, and a real face may go on reacting.", "rev-vdW-DF2": 648.0, "r²SCAN+rVV10": 723.0, "optB88-vdW": 648.0}, {"member": "Mo(CO)6", "note": "None up to 923 K in rev-vdW-DF2, r²SCAN+rVV10, optB88-vdW and RPBE. The precursor's carbon has no sink in the model's main runs, so any that stays shuts the face, and limits the growth by assumption. A lack of deposition by the precursor alone, or a window's upper end, is therefore no sign that it's stable. In the other limit, if its carbon can also become graphite with no barrier, which may be too easy, the precursor alone still stops up to 650 °C in rev-vdW-DF2. Other residues, or fragments that don't reach bare C, can still shut the face, so that is no sign of stability either. Near or below the simulated amounts of Si*, DFT's layers rebuild the face or react, so their saturation is unsure, and a real face may go on reacting."}, {"member": "Mo(N(CH3)2)4", "note": "None up to 923 K in rev-vdW-DF2, r²SCAN+rVV10, optB88-vdW and RPBE. Any metal from the precursor by itself grows at this compound face's rates, though it would soon cover the face, so such growth may be false. The precursor's carbon has no sink in the model's main runs, so any that stays shuts the face, and limits the growth by assumption. A lack of deposition by the precursor alone, or a window's upper end, is therefore no sign that it's stable. In the other limit, if its carbon can also become graphite with no barrier, which may be too easy, the precursor alone first goes on depositing at 175 °C in rev-vdW-DF2. Only bare C atoms and chains become graphite, so any other fragments can jam the face, and delay that by over 100 K."}, {"member": "Mo(PF3)6", "note": "None up to 923 K in rev-vdW-DF2, r²SCAN+rVV10, optB88-vdW and RPBE. Near or below the simulated amounts of Si*, DFT's layers rebuild the face or react, so their saturation is unsure, and a real face may go on reacting."}, {"member": "MoBr4", "note": "None up to 923 K in RPBE. With shared crowding, 823 K. Any metal from the precursor by itself grows at this compound face's rates, though it would soon cover the face, so such growth may be false. MoBr3 leaves as fast as its vapour pressure in the model allows at 400 °C in r²SCAN+rVV10. That rate is an upper bound, and the pressure can be several powers of ten off, so any etching, onset or end of growth there is unsure. Up to 400 °C the film is etched as MoBr3 in only some functionals (400 °C in RPBE), so that may be their error. At 400 °C that gas's vapour pressure is about 1e-4 Pa in rev-vdW-DF2, 1e-5 Pa in r²SCAN+rVV10, 1e-4 Pa in optB88-vdW and 1e8 Pa in RPBE.", "rev-vdW-DF2": 798.0, "r²SCAN+rVV10": 848.0, "optB88-vdW": 773.0}, {"member": "MoCl4", "note": "None up to 923 K in RPBE. With shared crowding, 823 K. Up to 400 °C the film is etched as MoCl3 in only some functionals (375 to 400 °C in RPBE), so that may be their error. At 375 °C that gas's vapour pressure is about 1e-4 Pa in rev-vdW-DF2, 1e-5 Pa in r²SCAN+rVV10, 1e-5 Pa in optB88-vdW and 1e8 Pa in RPBE.", "rev-vdW-DF2": 798.0, "r²SCAN+rVV10": 848.0, "optB88-vdW": 773.0}, {"member": "MoCl5", "note": "None up to 923 K in rev-vdW-DF2, r²SCAN+rVV10, optB88-vdW and RPBE. Near or below the simulated amounts of Cl* and Si*, DFT's layers rebuild the face or react, so their saturation is unsure, and a real face may go on reacting."}, {"member": "MoF5", "note": "None up to 923 K in RPBE. With shared crowding, none. Any metal from the precursor by itself grows at this compound face's rates, though it would soon cover the face, so such growth may be false. That rate is an upper bound, and the pressure can be several powers of ten off, so any etching, onset or end of growth there is unsure. Growth counts as self-limited at 550 to 650 °C in rev-vdW-DF2; 500 to 650 °C in r²SCAN+rVV10; 475 to 650 °C in optB88-vdW, though it's unlimited at a lower temperature. Only thresholds tell the two apart, so it may still rise in step with the dose. At 600 °C in r²SCAN+rVV10; 525 °C in optB88-vdW the cycles don't settle, but swing, and their mean is given. Such swings need the model's uniform layer, and may not be real. Up to 400 °C the film is etched as MoF4 in only some functionals (400 °C in RPBE), so that may be their error. Near or below the simulated amounts of F*, DFT's layers rebuild the face or react, so their saturation is unsure, and a real face may go on reacting.", "rev-vdW-DF2": 823.0, "r²SCAN+rVV10": 873.0, "optB88-vdW": 798.0}, {"member": "MoF6", "note": "None up to 923 K in RPBE. With shared crowding, 748 K. Near or below the simulated amounts of F*, DFT's layers rebuild the face or react, so their saturation is unsure, and a real face may go on reacting.", "rev-vdW-DF2": 798.0, "r²SCAN+rVV10": 873.0, "optB88-vdW": 798.0}, {"member": "MoH2Cp2", "note": "None up to 923 K in rev-vdW-DF2, r²SCAN+rVV10, optB88-vdW and RPBE. The cycles already deposit from 923 K in rev-vdW-DF2 (solid SiC) and 873 K in optB88-vdW (solid SiC), and only the favouring of that solid keeps this from counting. How much of it would form wasn't calculated. Any metal from the precursor by itself grows at this compound face's rates, though it would soon cover the face, so such growth may be false. The precursor's carbon has no sink in the model's main runs, so any that stays shuts the face, and limits the growth by assumption. A lack of deposition by the precursor alone, or a window's upper end, is therefore no sign that it's stable. In the other limit, if its carbon can also become graphite with no barrier, which may be too easy, the precursor alone still stops up to 650 °C in rev-vdW-DF2. Other residues, or fragments that don't reach bare C, can still shut the face, so that is no sign of stability either. Near or below the simulated amounts of Si*, DFT's layers rebuild the face or react, so their saturation is unsure, and a real face may go on reacting."}, {"member": "MoI4", "note": "None up to 923 K in RPBE. With shared crowding, none. At 300 °C rev-vdW-DF2 favours solid MoI2 after MoI4, by 0.14 eV an atom. The model keeps such atoms on top, for another dose to remove, so a real film may be less pure, or that solid. Any metal from the precursor by itself grows at this compound face's rates, though it would soon cover the face, so such growth may be false. MoI3 leaves as fast as its vapour pressure in the model allows at 425 °C in r²SCAN+rVV10. That rate is an upper bound, and the pressure can be several powers of ten off, so any etching, onset or end of growth there is unsure. In rev-vdW-DF2 MoI4's dose is over 10,000 times its vapour pressure at 50 to 75 °C, so it would probably just condense there. The model doesn't let it, so any growth there may be false. Near or below the simulated amounts of I* and Si*, DFT's layers rebuild the face or react, so their saturation is unsure, and a real face may go on reacting.", "rev-vdW-DF2": 473.0, "r²SCAN+rVV10": 498.0, "optB88-vdW": 473.0}, {"member": "MoO2Br2", "note": "None up to 923 K in rev-vdW-DF2, r²SCAN+rVV10, optB88-vdW and RPBE. The cycles already deposit from 848 K in rev-vdW-DF2 (solid SiO2) and 873 K in optB88-vdW (solid SiO2), and only the favouring of that solid keeps this from counting. How much of it would form wasn't calculated. SiO leaves as fast as its vapour pressure in the model allows at 550 to 650 °C in rev-vdW-DF2; 550 to 650 °C in optB88-vdW; 425 to 450 °C in RPBE. That rate is an upper bound, and the pressure can be several powers of ten off, so any etching, onset or end of growth there is unsure. Near or below the simulated amounts of O*, DFT's layers rebuild the face or react, so their saturation is unsure, and a real face may go on reacting."}, {"member": "MoO2Cl2", "note": "None up to 923 K in rev-vdW-DF2, r²SCAN+rVV10, optB88-vdW and RPBE. The cycles already deposit from 848 K in rev-vdW-DF2 (solid SiO2) and 848 K in optB88-vdW (solid SiO2), and only the favouring of that solid keeps this from counting. How much of it would form wasn't calculated. SiO leaves as fast as its vapour pressure in the model allows at 550 to 650 °C in rev-vdW-DF2; 550 to 650 °C in optB88-vdW. That rate is an upper bound, and the pressure can be several powers of ten off, so any etching, onset or end of growth there is unsure. Near or below the simulated amounts of O*, DFT's layers rebuild the face or react, so their saturation is unsure, and a real face may go on reacting."}, {"member": "MoOCl4", "note": "None up to 923 K in rev-vdW-DF2, r²SCAN+rVV10, optB88-vdW and RPBE. How much of it would form wasn't calculated. SiO leaves as fast as its vapour pressure in the model allows at 550 to 650 °C in rev-vdW-DF2; 550 to 650 °C in optB88-vdW. That rate is an upper bound, and the pressure can be several powers of ten off, so any etching, onset or end of growth there is unsure. Up to 400 °C the film is etched as MoOCl3 in only some functionals (175 to 400 °C in RPBE), so that may be their error. Near or below the simulated amounts of Cl* and O*, DFT's layers rebuild the face or react, so their saturation is unsure, and a real face may go on reacting."}], "agreement": {"margin": 25.0, "all methods": {"on_each_member's_sign": {"agree": 6, "disagree": 0}, "on_each_pair's_order": {"agree": 9, "disagree": 0, "too_close_to_tell": 6}}, "r²SCAN+rVV10 against rev-vdW-DF2": {"on_each_member's_sign": {"agree": 6, "disagree": 0}, "on_each_pair's_order": {"agree": 9, "disagree": 0, "too_close_to_tell": 6}, "mean_difference": 54.2, "mean_absolute_difference_as_percent_of_the_mean_size": 7.5, "mean_absolute_difference_in_changes_between_members_as_percent_of_their_mean_size": 14.8}, "optB88-vdW against rev-vdW-DF2": {"on_each_member's_sign": {"agree": 6, "disagree": 0}, "on_each_pair's_order": {"agree": 9, "disagree": 0, "too_close_to_tell": 6}, "mean_difference": -12.5, "mean_absolute_difference_as_percent_of_the_mean_size": 1.7, "mean_absolute_difference_in_changes_between_members_as_percent_of_their_mean_size": 10.2}}}, {"quantity": "the lowest temperature at which the precursor by itself goes on depositing its metal, or a carbide, nitride, oxide or phosphide of it, in K", "methods_and_checks": ["Our own mean-field simulations of thermal ALD on one face of the film, every 25 °C from 50 to 650 °C, with rate constants from plane-wave DFT: rev-vdW-DF2's structures and vibrations, and each functional's single points. Doses are 10 Pa of the precursor for 2 s and 100 Pa of each co-reactant for 10 s. optB88-vdW is close kin to rev-vdW-DF2, and RPBE has no dispersion, which can give a molecule a false barrier to landing. The model has only the film's own surface and buries free carbon only where a quantity says so, so it can miss the decomposition that ends a real window. It assumes that by-products never return, so that an uphill cycle can run, that a dose of Si or B limits itself, and that just one layer of a compound film can react in a cycle, and mixes freely. It also assumes that H and a co-reactant's own species don't crowd the precursor's, though in DFT's layers they do. Many windows rest on that, so a note gives rev-vdW-DF2's value with shared crowding where it differs. Each cycle has its own list of steps, whose choice can change a carbon-bearing precursor's growth hundreds of times, and decide whether there is any. A full layer can jam, since a step's products need their whole size in it, which can give a false lack of growth. Growth counts as the film's where it's near its composition, the precursor doesn't go on depositing with its residues, and no one foreign solid stays favoured, with over one atom a nm² of its foreign elements on the face, through all the doses (in unlimited growth, the precursor's) of the last cycle, or of most of the last ones where they swing. One usually is after some dose, so a real film may be impure. Growth doesn't count as self-limited where a longer dose of the precursor, or of a co-reactant with Al or Zn, was found to raise the deposit steeply, to several layers. All four functionals put every checked deposition from a halide, a carbonyl or RuO4 too far uphill, by about half of its enthalpy's mean size, so a lack of growth, or etching, may be false even where they agree. This model missed our pass mark against published processes (70% of each outcome right, and temperatures within 50 K, better than guessing their median and 75% in order). So did an earlier version, whose cases guided its changes. It ran at its own doses, on flat faces, and is fitted to no case, but wasn't built blind to any. Growth counted, self-limited or not, at any temperature that the paper tried, unless one foreign solid stayed favoured. The figures are rev-vdW-DF2's. Its new cases are too few for a pass. Of 6 processes that grew the metal, it grew it in 3, but all of those are just old cases with one more dose. In 6 that grew an oxide or a nitride, it grew no metal, but nothing else either. For 7 precursors, its temperatures of decomposition were a mean 219 K from the published ones (42% of the absolute temperature; +162 K with its sign), or 120 K (23%; +40 K) if their carbon can become graphite, against 85 K for guessing their median. Many of the published ones are only upper bounds, and one is disputed. On the old cases, which are no test of the changes, it grew the metal in 19 of the 24 that did (RPBE in 4, and rev-vdW-DF2 in 2 if every adsorbate crowds every other), and wrongly in 3 of the 11 that didn't. It was off by 78 K (16%; +58 K) in 18 lowest reported temperatures of growth, against 47 K for guessing, and by 267 K (50%; +255 K) in 8 of decomposition, or 126 K (24%; +37 K) with graphite, against 86 K. Temperatures outside 50 to 650 °C count as those ends, and without graphite 9 of the 15 precursors didn't decompose below 650 °C. Most of the processes that grew the metal burn the ligands of Ru, Rh or Ir, and none confirms the model's growth from a chloride, or of a silicide or an aluminide. The model also missed our pass mark on published processes for Co, Cu, Ni, Pt, W and four nitrides, with no silicide or aluminide among them. They were listed beforehand, but the model was then changed after runs on closely related cycles, and a few weren't calculated. In rev-vdW-DF2 it grew the metal in 13 of 15 that did (7 if every adsorbate crowds every other, and 4 in RPBE), though two of those were only a Cu precursor's own decomposition. The count stayed at 13 until more of nitrogen's steps were added, which made it 14, but that came after these results had been seen, so the gain is no test. It grew the metal in just 2 of 12 more that had been set aside as poorer tests. It grew a conducting nitride in 2 of 10 that did, and only from 450 °C. Of 28 that gave an oxide, another nitride or nothing, it wrongly grew the conductor in 11 (4 with that crowding), and nothing in 14. With O₂ or O₃ as the only co-reactant, all 12 processes of Co, Cu, Ni and W really gave oxides, but it gave the metal in 7. It was off by a mean 122 K (23% of the absolute temperature; +89 K with its sign) in 11 lowest reported temperatures of growth, most of all on the nitrides, against 79 K for guessing their median. In 11 temperatures of decomposition, many only bounds and none on Cu or Ni, it was off by 264 K (51%; +264 K), or 135 K (26%; +84 K) with graphite, against 66 K. Those figures count as 650 °C the 2 that didn't grow below that, and the 7 that didn't decompose (1 with graphite)."], "members": [{"member": "Mo((CH3)3CN)2(N(CH3)2)2", "note": "No temperature can be given in RPBE. With shared crowding, 573 K. Any metal from the precursor by itself grows at this compound face's rates, though it would soon cover the face, so such growth may be false. The precursor's carbon has no sink in the model's main runs, so any that stays shuts the face, and limits the growth by assumption. A lack of deposition by the precursor alone, or a window's upper end, is therefore no sign that it's stable. In the other limit, if its carbon can also become graphite with no barrier, which may be too easy, the precursor alone first goes on depositing at 500 °C in rev-vdW-DF2. Only bare C atoms and chains become graphite, so any other fragments can jam the face, and delay that by over 100 K. Near or below the simulated amounts of N*, DFT's layers rebuild the face or react, so their saturation is unsure, and a real face may go on reacting.", "rev-vdW-DF2": 773.0, "r²SCAN+rVV10": 523.0, "optB88-vdW": 798.0}, {"member": "Mo(C6H6)2", "note": "No temperature can be given in rev-vdW-DF2, r²SCAN+rVV10 and RPBE. Any metal from the precursor by itself grows at this compound face's rates, though it would soon cover the face, so such growth may be false. The precursor's carbon has no sink in the model's main runs, so any that stays shuts the face, and limits the growth by assumption. A lack of deposition by the precursor alone, or a window's upper end, is therefore no sign that it's stable. In the other limit, if its carbon can also become graphite with no barrier, which may be too easy, the precursor alone still stops up to 650 °C in rev-vdW-DF2. Other residues, or fragments that don't reach bare C, can still shut the face, so that is no sign of stability either.", "optB88-vdW": 923.0}, {"member": "Mo(CO)6", "note": "No temperature can be given in rev-vdW-DF2, r²SCAN+rVV10, optB88-vdW and RPBE. The precursor's carbon has no sink in the model's main runs, so any that stays shuts the face, and limits the growth by assumption. A lack of deposition by the precursor alone, or a window's upper end, is therefore no sign that it's stable. In the other limit, if its carbon can also become graphite with no barrier, which may be too easy, the precursor alone still stops up to 650 °C in rev-vdW-DF2. Other residues, or fragments that don't reach bare C, can still shut the face, so that is no sign of stability either."}, {"member": "Mo(N(CH3)2)4", "note": "No temperature can be given in RPBE. Any metal from the precursor by itself grows at this compound face's rates, though it would soon cover the face, so such growth may be false. The precursor's carbon has no sink in the model's main runs, so any that stays shuts the face, and limits the growth by assumption. A lack of deposition by the precursor alone, or a window's upper end, is therefore no sign that it's stable. In the other limit, if its carbon can also become graphite with no barrier, which may be too easy, the precursor alone first goes on depositing at 175 °C in rev-vdW-DF2. Only bare C atoms and chains become graphite, so any other fragments can jam the face, and delay that by over 100 K.", "rev-vdW-DF2": 448.0, "r²SCAN+rVV10": 498.0, "optB88-vdW": 448.0}, {"member": "Mo(PF3)6", "note": "None up to 923 K in rev-vdW-DF2, r²SCAN+rVV10, optB88-vdW and RPBE."}, {"member": "MoBr4", "note": "None up to 923 K in r²SCAN+rVV10. Any metal from the precursor by itself grows at this compound face's rates, though it would soon cover the face, so such growth may be false. MoBr3 leaves as fast as its vapour pressure in the model allows at 400 °C in r²SCAN+rVV10. That rate is an upper bound, and the pressure can be several powers of ten off, so any etching, onset or end of growth there is unsure.", "rev-vdW-DF2": 798.0, "optB88-vdW": 848.0, "RPBE": 923.0}, {"member": "MoCl4", "note": "None up to 923 K in rev-vdW-DF2, r²SCAN+rVV10, optB88-vdW and RPBE. "}, {"member": "MoCl5", "note": "None up to 923 K in rev-vdW-DF2, r²SCAN+rVV10, optB88-vdW and RPBE. Near or below the simulated amounts of Cl*, DFT's layers rebuild the face or react, so their saturation is unsure, and a real face may go on reacting."}, {"member": "MoF5", "note": "None up to 923 K in RPBE. Perhaps lower in rev-vdW-DF2 and optB88-vdW. Any metal from the precursor by itself grows at this compound face's rates, though it would soon cover the face, so such growth may be false. That rate is an upper bound, and the pressure can be several powers of ten off, so any etching, onset or end of growth there is unsure. Near or below the simulated amounts of F*, DFT's layers rebuild the face or react, so their saturation is unsure, and a real face may go on reacting.", "rev-vdW-DF2": 323.0, "r²SCAN+rVV10": 398.0, "optB88-vdW": 323.0}, {"member": "MoF6", "note": "None up to 923 K in rev-vdW-DF2, r²SCAN+rVV10, optB88-vdW and RPBE. Near or below the simulated amounts of F*, DFT's layers rebuild the face or react, so their saturation is unsure, and a real face may go on reacting."}, {"member": "MoH2Cp2", "note": "No temperature can be given in rev-vdW-DF2, r²SCAN+rVV10 and RPBE. Any metal from the precursor by itself grows at this compound face's rates, though it would soon cover the face, so such growth may be false. The precursor's carbon has no sink in the model's main runs, so any that stays shuts the face, and limits the growth by assumption. A lack of deposition by the precursor alone, or a window's upper end, is therefore no sign that it's stable. In the other limit, if its carbon can also become graphite with no barrier, which may be too easy, the precursor alone still stops up to 650 °C in rev-vdW-DF2. Other residues, or fragments that don't reach bare C, can still shut the face, so that is no sign of stability either.", "optB88-vdW": 898.0}, {"member": "MoI4", "note": "Any metal from the precursor by itself grows at this compound face's rates, though it would soon cover the face, so such growth may be false. MoI3 leaves as fast as its vapour pressure in the model allows at 425 °C in r²SCAN+rVV10. That rate is an upper bound, and the pressure can be several powers of ten off, so any etching, onset or end of growth there is unsure. In rev-vdW-DF2 MoI4's dose is over 10,000 times its vapour pressure at 50 to 75 °C, so it would probably just condense there. The model doesn't let it, so any growth there may be false. Near or below the simulated amounts of I*, DFT's layers rebuild the face or react, so their saturation is unsure, and a real face may go on reacting.", "rev-vdW-DF2": 573.0, "RPBE": 573.0}, {"member": "MoO2Br2", "note": "None up to 923 K in rev-vdW-DF2, r²SCAN+rVV10, optB88-vdW and RPBE. SiO leaves as fast as its vapour pressure in the model allows at 550 °C in rev-vdW-DF2; 450 °C in RPBE. That rate is an upper bound, and the pressure can be several powers of ten off, so any etching, onset or end of growth there is unsure. Near or below the simulated amounts of O*, DFT's layers rebuild the face or react, so their saturation is unsure, and a real face may go on reacting."}, {"member": "MoO2Cl2", "note": "None up to 923 K in rev-vdW-DF2, r²SCAN+rVV10, optB88-vdW and RPBE. SiO leaves as fast as its vapour pressure in the model allows at 550 °C in rev-vdW-DF2. That rate is an upper bound, and the pressure can be several powers of ten off, so any etching, onset or end of growth there is unsure. Near or below the simulated amounts of O*, DFT's layers rebuild the face or react, so their saturation is unsure, and a real face may go on reacting."}, {"member": "MoOCl4", "note": "None up to 923 K in rev-vdW-DF2, r²SCAN+rVV10, optB88-vdW and RPBE. Near or below the simulated amounts of Cl* and O*, DFT's layers rebuild the face or react, so their saturation is unsure, and a real face may go on reacting."}]}, {"quantity": "the lowest temperature at which one dose of the precursor by itself leaves a C atom a nm² in broken ligands, in K", "methods_and_checks": ["Our own mean-field simulations of thermal ALD on one face of the film, every 25 °C from 50 to 650 °C, with rate constants from plane-wave DFT: rev-vdW-DF2's structures and vibrations, and each functional's single points. Doses are 10 Pa of the precursor for 2 s and 100 Pa of each co-reactant for 10 s. optB88-vdW is close kin to rev-vdW-DF2, and RPBE has no dispersion, which can give a molecule a false barrier to landing. The model has only the film's own surface and buries free carbon only where a quantity says so, so it can miss the decomposition that ends a real window. It assumes that by-products never return, so that an uphill cycle can run, that a dose of Si or B limits itself, and that just one layer of a compound film can react in a cycle, and mixes freely. It also assumes that H and a co-reactant's own species don't crowd the precursor's, though in DFT's layers they do. Many windows rest on that, so a note gives rev-vdW-DF2's value with shared crowding where it differs. Each cycle has its own list of steps, whose choice can change a carbon-bearing precursor's growth hundreds of times, and decide whether there is any. A full layer can jam, since a step's products need their whole size in it, which can give a false lack of growth. Growth counts as the film's where it's near its composition, the precursor doesn't go on depositing with its residues, and no one foreign solid stays favoured, with over one atom a nm² of its foreign elements on the face, through all the doses (in unlimited growth, the precursor's) of the last cycle, or of most of the last ones where they swing. One usually is after some dose, so a real film may be impure. Growth doesn't count as self-limited where a longer dose of the precursor, or of a co-reactant with Al or Zn, was found to raise the deposit steeply, to several layers. All four functionals put every checked deposition from a halide, a carbonyl or RuO4 too far uphill, by about half of its enthalpy's mean size, so a lack of growth, or etching, may be false even where they agree. This model missed our pass mark against published processes (70% of each outcome right, and temperatures within 50 K, better than guessing their median and 75% in order). So did an earlier version, whose cases guided its changes. It ran at its own doses, on flat faces, and is fitted to no case, but wasn't built blind to any. Growth counted, self-limited or not, at any temperature that the paper tried, unless one foreign solid stayed favoured. The figures are rev-vdW-DF2's. Its new cases are too few for a pass. Of 6 processes that grew the metal, it grew it in 3, but all of those are just old cases with one more dose. In 6 that grew an oxide or a nitride, it grew no metal, but nothing else either. For 7 precursors, its temperatures of decomposition were a mean 219 K from the published ones (42% of the absolute temperature; +162 K with its sign), or 120 K (23%; +40 K) if their carbon can become graphite, against 85 K for guessing their median. Many of the published ones are only upper bounds, and one is disputed. On the old cases, which are no test of the changes, it grew the metal in 19 of the 24 that did (RPBE in 4, and rev-vdW-DF2 in 2 if every adsorbate crowds every other), and wrongly in 3 of the 11 that didn't. It was off by 78 K (16%; +58 K) in 18 lowest reported temperatures of growth, against 47 K for guessing, and by 267 K (50%; +255 K) in 8 of decomposition, or 126 K (24%; +37 K) with graphite, against 86 K. Temperatures outside 50 to 650 °C count as those ends, and without graphite 9 of the 15 precursors didn't decompose below 650 °C. Most of the processes that grew the metal burn the ligands of Ru, Rh or Ir, and none confirms the model's growth from a chloride, or of a silicide or an aluminide. The model also missed our pass mark on published processes for Co, Cu, Ni, Pt, W and four nitrides, with no silicide or aluminide among them. They were listed beforehand, but the model was then changed after runs on closely related cycles, and a few weren't calculated. In rev-vdW-DF2 it grew the metal in 13 of 15 that did (7 if every adsorbate crowds every other, and 4 in RPBE), though two of those were only a Cu precursor's own decomposition. The count stayed at 13 until more of nitrogen's steps were added, which made it 14, but that came after these results had been seen, so the gain is no test. It grew the metal in just 2 of 12 more that had been set aside as poorer tests. It grew a conducting nitride in 2 of 10 that did, and only from 450 °C. Of 28 that gave an oxide, another nitride or nothing, it wrongly grew the conductor in 11 (4 with that crowding), and nothing in 14. With O₂ or O₃ as the only co-reactant, all 12 processes of Co, Cu, Ni and W really gave oxides, but it gave the metal in 7. It was off by a mean 122 K (23% of the absolute temperature; +89 K with its sign) in 11 lowest reported temperatures of growth, most of all on the nitrides, against 79 K for guessing their median. In 11 temperatures of decomposition, many only bounds and none on Cu or Ni, it was off by 264 K (51%; +264 K), or 135 K (26%; +84 K) with graphite, against 66 K. Those figures count as 650 °C the 2 that didn't grow below that, and the 7 that didn't decompose (1 with graphite)."], "members": [{"member": "Mo((CH3)3CN)2(N(CH3)2)2", "note": "None up to 923 K in rev-vdW-DF2, r²SCAN+rVV10, optB88-vdW and RPBE. Any metal from the precursor by itself grows at this compound face's rates, though it would soon cover the face, so such growth may be false. The precursor's carbon has no sink in the model's main runs, so any that stays shuts the face, and limits the growth by assumption. A lack of deposition by the precursor alone, or a window's upper end, is therefore no sign that it's stable. In the other limit, if its carbon can also become graphite with no barrier, which may be too easy, the precursor alone first goes on depositing at 500 °C in rev-vdW-DF2. Only bare C atoms and chains become graphite, so any other fragments can jam the face, and delay that by over 100 K. Near or below the simulated amounts of N*, DFT's layers rebuild the face or react, so their saturation is unsure, and a real face may go on reacting."}, {"member": "Mo(C6H6)2", "note": "None up to 923 K in RPBE. Perhaps lower in rev-vdW-DF2, r²SCAN+rVV10 and optB88-vdW. Any metal from the precursor by itself grows at this compound face's rates, though it would soon cover the face, so such growth may be false. The precursor's carbon has no sink in the model's main runs, so any that stays shuts the face, and limits the growth by assumption. A lack of deposition by the precursor alone, or a window's upper end, is therefore no sign that it's stable. In the other limit, if its carbon can also become graphite with no barrier, which may be too easy, the precursor alone still stops up to 650 °C in rev-vdW-DF2. Other residues, or fragments that don't reach bare C, can still shut the face, so that is no sign of stability either.", "rev-vdW-DF2": 323.0, "r²SCAN+rVV10": 323.0, "optB88-vdW": 323.0}, {"member": "Mo(CO)6", "note": "None up to 923 K in rev-vdW-DF2, r²SCAN+rVV10, optB88-vdW and RPBE. The precursor's carbon has no sink in the model's main runs, so any that stays shuts the face, and limits the growth by assumption. A lack of deposition by the precursor alone, or a window's upper end, is therefore no sign that it's stable. In the other limit, if its carbon can also become graphite with no barrier, which may be too easy, the precursor alone still stops up to 650 °C in rev-vdW-DF2. Other residues, or fragments that don't reach bare C, can still shut the face, so that is no sign of stability either."}, {"member": "Mo(N(CH3)2)4", "note": "None up to 923 K in RPBE. Perhaps lower in rev-vdW-DF2, r²SCAN+rVV10 and optB88-vdW. With shared crowding, none. Any metal from the precursor by itself grows at this compound face's rates, though it would soon cover the face, so such growth may be false. The precursor's carbon has no sink in the model's main runs, so any that stays shuts the face, and limits the growth by assumption. A lack of deposition by the precursor alone, or a window's upper end, is therefore no sign that it's stable. In the other limit, if its carbon can also become graphite with no barrier, which may be too easy, the precursor alone first goes on depositing at 175 °C in rev-vdW-DF2. Only bare C atoms and chains become graphite, so any other fragments can jam the face, and delay that by over 100 K.", "rev-vdW-DF2": 323.0, "r²SCAN+rVV10": 323.0, "optB88-vdW": 323.0}, {"member": "MoH2Cp2", "note": "None up to 923 K in RPBE. Perhaps lower in rev-vdW-DF2, r²SCAN+rVV10 and optB88-vdW. With shared crowding, 673 K. Any metal from the precursor by itself grows at this compound face's rates, though it would soon cover the face, so such growth may be false. The precursor's carbon has no sink in the model's main runs, so any that stays shuts the face, and limits the growth by assumption. A lack of deposition by the precursor alone, or a window's upper end, is therefore no sign that it's stable. In the other limit, if its carbon can also become graphite with no barrier, which may be too easy, the precursor alone still stops up to 650 °C in rev-vdW-DF2. Other residues, or fragments that don't reach bare C, can still shut the face, so that is no sign of stability either.", "rev-vdW-DF2": 323.0, "r²SCAN+rVV10": 323.0, "optB88-vdW": 323.0}], "agreement": {"margin": 25.0, "all methods": {"on_each_member's_sign": {"agree": 3, "disagree": 0}, "on_each_pair's_order": {"agree": 0, "disagree": 0, "too_close_to_tell": 3}}, "r²SCAN+rVV10 against rev-vdW-DF2": {"on_each_member's_sign": {"agree": 3, "disagree": 0}, "on_each_pair's_order": {"agree": 0, "disagree": 0, "too_close_to_tell": 3}, "mean_difference": 0.0, "mean_absolute_difference_as_percent_of_the_mean_size": 0.0, "mean_absolute_difference_in_changes_between_members_as_percent_of_their_mean_size": null}, "optB88-vdW against rev-vdW-DF2": {"on_each_member's_sign": {"agree": 3, "disagree": 0}, "on_each_pair's_order": {"agree": 0, "disagree": 0, "too_close_to_tell": 3}, "mean_difference": 0.0, "mean_absolute_difference_as_percent_of_the_mean_size": 0.0, "mean_absolute_difference_in_changes_between_members_as_percent_of_their_mean_size": null}}}, {"quantity": "the lowest temperature at which the precursor by itself goes on depositing if its carbon can also become graphite with no barrier, in K", "methods_and_checks": ["Our own mean-field simulations of thermal ALD on one face of the film, every 25 °C from 50 to 650 °C, with rate constants from plane-wave DFT: rev-vdW-DF2's structures and vibrations, and each functional's single points. Doses are 10 Pa of the precursor for 2 s and 100 Pa of each co-reactant for 10 s. optB88-vdW is close kin to rev-vdW-DF2, and RPBE has no dispersion, which can give a molecule a false barrier to landing. The model has only the film's own surface and buries free carbon only where a quantity says so, so it can miss the decomposition that ends a real window. It assumes that by-products never return, so that an uphill cycle can run, that a dose of Si or B limits itself, and that just one layer of a compound film can react in a cycle, and mixes freely. It also assumes that H and a co-reactant's own species don't crowd the precursor's, though in DFT's layers they do. Many windows rest on that, so a note gives rev-vdW-DF2's value with shared crowding where it differs. Each cycle has its own list of steps, whose choice can change a carbon-bearing precursor's growth hundreds of times, and decide whether there is any. A full layer can jam, since a step's products need their whole size in it, which can give a false lack of growth. Growth counts as the film's where it's near its composition, the precursor doesn't go on depositing with its residues, and no one foreign solid stays favoured, with over one atom a nm² of its foreign elements on the face, through all the doses (in unlimited growth, the precursor's) of the last cycle, or of most of the last ones where they swing. One usually is after some dose, so a real film may be impure. Growth doesn't count as self-limited where a longer dose of the precursor, or of a co-reactant with Al or Zn, was found to raise the deposit steeply, to several layers. All four functionals put every checked deposition from a halide, a carbonyl or RuO4 too far uphill, by about half of its enthalpy's mean size, so a lack of growth, or etching, may be false even where they agree. This model missed our pass mark against published processes (70% of each outcome right, and temperatures within 50 K, better than guessing their median and 75% in order). So did an earlier version, whose cases guided its changes. It ran at its own doses, on flat faces, and is fitted to no case, but wasn't built blind to any. Growth counted, self-limited or not, at any temperature that the paper tried, unless one foreign solid stayed favoured. The figures are rev-vdW-DF2's. Its new cases are too few for a pass. Of 6 processes that grew the metal, it grew it in 3, but all of those are just old cases with one more dose. In 6 that grew an oxide or a nitride, it grew no metal, but nothing else either. For 7 precursors, its temperatures of decomposition were a mean 219 K from the published ones (42% of the absolute temperature; +162 K with its sign), or 120 K (23%; +40 K) if their carbon can become graphite, against 85 K for guessing their median. Many of the published ones are only upper bounds, and one is disputed. On the old cases, which are no test of the changes, it grew the metal in 19 of the 24 that did (RPBE in 4, and rev-vdW-DF2 in 2 if every adsorbate crowds every other), and wrongly in 3 of the 11 that didn't. It was off by 78 K (16%; +58 K) in 18 lowest reported temperatures of growth, against 47 K for guessing, and by 267 K (50%; +255 K) in 8 of decomposition, or 126 K (24%; +37 K) with graphite, against 86 K. Temperatures outside 50 to 650 °C count as those ends, and without graphite 9 of the 15 precursors didn't decompose below 650 °C. Most of the processes that grew the metal burn the ligands of Ru, Rh or Ir, and none confirms the model's growth from a chloride, or of a silicide or an aluminide. The model also missed our pass mark on published processes for Co, Cu, Ni, Pt, W and four nitrides, with no silicide or aluminide among them. They were listed beforehand, but the model was then changed after runs on closely related cycles, and a few weren't calculated. In rev-vdW-DF2 it grew the metal in 13 of 15 that did (7 if every adsorbate crowds every other, and 4 in RPBE), though two of those were only a Cu precursor's own decomposition. The count stayed at 13 until more of nitrogen's steps were added, which made it 14, but that came after these results had been seen, so the gain is no test. It grew the metal in just 2 of 12 more that had been set aside as poorer tests. It grew a conducting nitride in 2 of 10 that did, and only from 450 °C. Of 28 that gave an oxide, another nitride or nothing, it wrongly grew the conductor in 11 (4 with that crowding), and nothing in 14. With O₂ or O₃ as the only co-reactant, all 12 processes of Co, Cu, Ni and W really gave oxides, but it gave the metal in 7. It was off by a mean 122 K (23% of the absolute temperature; +89 K with its sign) in 11 lowest reported temperatures of growth, most of all on the nitrides, against 79 K for guessing their median. In 11 temperatures of decomposition, many only bounds and none on Cu or Ni, it was off by 264 K (51%; +264 K), or 135 K (26%; +84 K) with graphite, against 66 K. Those figures count as 650 °C the 2 that didn't grow below that, and the 7 that didn't decompose (1 with graphite)."], "members": [{"member": "Mo((CH3)3CN)2(N(CH3)2)2", "note": "No temperature can be given in RPBE. With shared crowding, 573 K. Any metal from the precursor by itself grows at this compound face's rates, though it would soon cover the face, so such growth may be false. The precursor's carbon has no sink in the model's main runs, so any that stays shuts the face, and limits the growth by assumption. A lack of deposition by the precursor alone, or a window's upper end, is therefore no sign that it's stable. In the other limit, if its carbon can also become graphite with no barrier, which may be too easy, the precursor alone first goes on depositing at 500 °C in rev-vdW-DF2. Only bare C atoms and chains become graphite, so any other fragments can jam the face, and delay that by over 100 K. Near or below the simulated amounts of N*, DFT's layers rebuild the face or react, so their saturation is unsure, and a real face may go on reacting.", "rev-vdW-DF2": 773.0, "r²SCAN+rVV10": 523.0, "optB88-vdW": 798.0}, {"member": "Mo(C6H6)2", "note": "No temperature can be given in rev-vdW-DF2, r²SCAN+rVV10 and RPBE. With shared crowding, 923 K. Any metal from the precursor by itself grows at this compound face's rates, though it would soon cover the face, so such growth may be false. The precursor's carbon has no sink in the model's main runs, so any that stays shuts the face, and limits the growth by assumption. A lack of deposition by the precursor alone, or a window's upper end, is therefore no sign that it's stable. In the other limit, if its carbon can also become graphite with no barrier, which may be too easy, the precursor alone still stops up to 650 °C in rev-vdW-DF2. Other residues, or fragments that don't reach bare C, can still shut the face, so that is no sign of stability either.", "optB88-vdW": 923.0}, {"member": "Mo(CO)6", "note": "No temperature can be given in rev-vdW-DF2, r²SCAN+rVV10, optB88-vdW and RPBE. The precursor's carbon has no sink in the model's main runs, so any that stays shuts the face, and limits the growth by assumption. A lack of deposition by the precursor alone, or a window's upper end, is therefore no sign that it's stable. In the other limit, if its carbon can also become graphite with no barrier, which may be too easy, the precursor alone still stops up to 650 °C in rev-vdW-DF2. Other residues, or fragments that don't reach bare C, can still shut the face, so that is no sign of stability either."}, {"member": "Mo(N(CH3)2)4", "note": "No temperature can be given in RPBE. Any metal from the precursor by itself grows at this compound face's rates, though it would soon cover the face, so such growth may be false. The precursor's carbon has no sink in the model's main runs, so any that stays shuts the face, and limits the growth by assumption. A lack of deposition by the precursor alone, or a window's upper end, is therefore no sign that it's stable. In the other limit, if its carbon can also become graphite with no barrier, which may be too easy, the precursor alone first goes on depositing at 175 °C in rev-vdW-DF2. Only bare C atoms and chains become graphite, so any other fragments can jam the face, and delay that by over 100 K.", "rev-vdW-DF2": 448.0, "r²SCAN+rVV10": 498.0, "optB88-vdW": 448.0}, {"member": "MoH2Cp2", "note": "No temperature can be given in rev-vdW-DF2, r²SCAN+rVV10, optB88-vdW and RPBE. Any metal from the precursor by itself grows at this compound face's rates, though it would soon cover the face, so such growth may be false. The precursor's carbon has no sink in the model's main runs, so any that stays shuts the face, and limits the growth by assumption. A lack of deposition by the precursor alone, or a window's upper end, is therefore no sign that it's stable. In the other limit, if its carbon can also become graphite with no barrier, which may be too easy, the precursor alone still stops up to 650 °C in rev-vdW-DF2. Other residues, or fragments that don't reach bare C, can still shut the face, so that is no sign of stability either."}], "agreement": {"margin": 25.0, "all methods": {"on_each_member's_sign": {"agree": 2, "disagree": 0}, "on_each_pair's_order": {"agree": 0, "disagree": 0, "too_close_to_tell": 1}}, "rev-vdW-DF2 against optB88-vdW": {"on_each_member's_sign": {"agree": 2, "disagree": 0}, "on_each_pair's_order": {"agree": 1, "disagree": 0}, "mean_difference": -12.5, "mean_absolute_difference_as_percent_of_the_mean_size": 2.0, "mean_absolute_difference_in_changes_between_members_as_percent_of_their_mean_size": 7.1}, "r²SCAN+rVV10 against optB88-vdW": {"on_each_member's_sign": {"agree": 2, "disagree": 0}, "on_each_pair's_order": {"agree": 0, "disagree": 0, "too_close_to_tell": 1}, "mean_difference": -112.0, "mean_absolute_difference_as_percent_of_the_mean_size": 26.1, "mean_absolute_difference_in_changes_between_members_as_percent_of_their_mean_size": 92.9}}}, {"quantity": "the width of the film's window of self-limited growth up to 400 °C, in K (25 for each temperature in it)", "methods_and_checks": ["Our own mean-field simulations of thermal ALD on one face of the film, every 25 °C from 50 to 650 °C, with rate constants from plane-wave DFT: rev-vdW-DF2's structures and vibrations, and each functional's single points. Doses are 10 Pa of the precursor for 2 s and 100 Pa of each co-reactant for 10 s. optB88-vdW is close kin to rev-vdW-DF2, and RPBE has no dispersion, which can give a molecule a false barrier to landing. The model has only the film's own surface and buries free carbon only where a quantity says so, so it can miss the decomposition that ends a real window. It assumes that by-products never return, so that an uphill cycle can run, that a dose of Si or B limits itself, and that just one layer of a compound film can react in a cycle, and mixes freely. It also assumes that H and a co-reactant's own species don't crowd the precursor's, though in DFT's layers they do. Many windows rest on that, so a note gives rev-vdW-DF2's value with shared crowding where it differs. Each cycle has its own list of steps, whose choice can change a carbon-bearing precursor's growth hundreds of times, and decide whether there is any. A full layer can jam, since a step's products need their whole size in it, which can give a false lack of growth. Growth counts as the film's where it's near its composition, the precursor doesn't go on depositing with its residues, and no one foreign solid stays favoured, with over one atom a nm² of its foreign elements on the face, through all the doses (in unlimited growth, the precursor's) of the last cycle, or of most of the last ones where they swing. One usually is after some dose, so a real film may be impure. Growth doesn't count as self-limited where a longer dose of the precursor, or of a co-reactant with Al or Zn, was found to raise the deposit steeply, to several layers. All four functionals put every checked deposition from a halide, a carbonyl or RuO4 too far uphill, by about half of its enthalpy's mean size, so a lack of growth, or etching, may be false even where they agree. This model missed our pass mark against published processes (70% of each outcome right, and temperatures within 50 K, better than guessing their median and 75% in order). So did an earlier version, whose cases guided its changes. It ran at its own doses, on flat faces, and is fitted to no case, but wasn't built blind to any. Growth counted, self-limited or not, at any temperature that the paper tried, unless one foreign solid stayed favoured. The figures are rev-vdW-DF2's. Its new cases are too few for a pass. Of 6 processes that grew the metal, it grew it in 3, but all of those are just old cases with one more dose. In 6 that grew an oxide or a nitride, it grew no metal, but nothing else either. For 7 precursors, its temperatures of decomposition were a mean 219 K from the published ones (42% of the absolute temperature; +162 K with its sign), or 120 K (23%; +40 K) if their carbon can become graphite, against 85 K for guessing their median. Many of the published ones are only upper bounds, and one is disputed. On the old cases, which are no test of the changes, it grew the metal in 19 of the 24 that did (RPBE in 4, and rev-vdW-DF2 in 2 if every adsorbate crowds every other), and wrongly in 3 of the 11 that didn't. It was off by 78 K (16%; +58 K) in 18 lowest reported temperatures of growth, against 47 K for guessing, and by 267 K (50%; +255 K) in 8 of decomposition, or 126 K (24%; +37 K) with graphite, against 86 K. Temperatures outside 50 to 650 °C count as those ends, and without graphite 9 of the 15 precursors didn't decompose below 650 °C. Most of the processes that grew the metal burn the ligands of Ru, Rh or Ir, and none confirms the model's growth from a chloride, or of a silicide or an aluminide. The model also missed our pass mark on published processes for Co, Cu, Ni, Pt, W and four nitrides, with no silicide or aluminide among them. They were listed beforehand, but the model was then changed after runs on closely related cycles, and a few weren't calculated. In rev-vdW-DF2 it grew the metal in 13 of 15 that did (7 if every adsorbate crowds every other, and 4 in RPBE), though two of those were only a Cu precursor's own decomposition. The count stayed at 13 until more of nitrogen's steps were added, which made it 14, but that came after these results had been seen, so the gain is no test. It grew the metal in just 2 of 12 more that had been set aside as poorer tests. It grew a conducting nitride in 2 of 10 that did, and only from 450 °C. Of 28 that gave an oxide, another nitride or nothing, it wrongly grew the conductor in 11 (4 with that crowding), and nothing in 14. With O₂ or O₃ as the only co-reactant, all 12 processes of Co, Cu, Ni and W really gave oxides, but it gave the metal in 7. It was off by a mean 122 K (23% of the absolute temperature; +89 K with its sign) in 11 lowest reported temperatures of growth, most of all on the nitrides, against 79 K for guessing their median. In 11 temperatures of decomposition, many only bounds and none on Cu or Ni, it was off by 264 K (51%; +264 K), or 135 K (26%; +84 K) with graphite, against 66 K. Those figures count as 650 °C the 2 that didn't grow below that, and the 7 that didn't decompose (1 with graphite)."], "members": [{"member": "Mo((CH3)3CN)2(N(CH3)2)2", "note": "Any metal from the precursor by itself grows at this compound face's rates, though it would soon cover the face, so such growth may be false. The precursor's carbon has no sink in the model's main runs, so any that stays shuts the face, and limits the growth by assumption. A lack of deposition by the precursor alone, or a window's upper end, is therefore no sign that it's stable. In the other limit, if its carbon can also become graphite with no barrier, which may be too easy, the precursor alone first goes on depositing at 500 °C in rev-vdW-DF2. Only bare C atoms and chains become graphite, so any other fragments can jam the face, and delay that by over 100 K. Near or below the simulated amounts of N* and Si*, DFT's layers rebuild the face or react, so their saturation is unsure, and a real face may go on reacting.", "rev-vdW-DF2": 0.0, "r²SCAN+rVV10": 0.0, "optB88-vdW": 0.0, "RPBE": 0.0}, {"member": "Mo(C6H6)2", "note": "With shared crowding, 0 K. At 400 °C rev-vdW-DF2 favours solid C after Mo(C6H6)2, by 0.57 eV an atom. The model keeps such atoms on top, for another dose to remove, so a real film may be less pure, or that solid. Any metal from the precursor by itself grows at this compound face's rates, though it would soon cover the face, so such growth may be false. The precursor's carbon has no sink in the model's main runs, so any that stays shuts the face, and limits the growth by assumption. A lack of deposition by the precursor alone, or a window's upper end, is therefore no sign that it's stable. In the other limit, if its carbon can also become graphite with no barrier, which may be too easy, the precursor alone still stops up to 650 °C in rev-vdW-DF2. Other residues, or fragments that don't reach bare C, can still shut the face, so that is no sign of stability either. Near or below the simulated amounts of Si*, DFT's layers rebuild the face or react, so their saturation is unsure, and a real face may go on reacting.", "rev-vdW-DF2": 50.0, "r²SCAN+rVV10": 0.0, "optB88-vdW": 50.0, "RPBE": 0.0}, {"member": "Mo(CO)6", "note": "The precursor's carbon has no sink in the model's main runs, so any that stays shuts the face, and limits the growth by assumption. A lack of deposition by the precursor alone, or a window's upper end, is therefore no sign that it's stable. In the other limit, if its carbon can also become graphite with no barrier, which may be too easy, the precursor alone still stops up to 650 °C in rev-vdW-DF2. Other residues, or fragments that don't reach bare C, can still shut the face, so that is no sign of stability either. Near or below the simulated amounts of Si*, DFT's layers rebuild the face or react, so their saturation is unsure, and a real face may go on reacting.", "rev-vdW-DF2": 0.0, "r²SCAN+rVV10": 0.0, "optB88-vdW": 0.0, "RPBE": 0.0}, {"member": "Mo(N(CH3)2)4", "note": "Any metal from the precursor by itself grows at this compound face's rates, though it would soon cover the face, so such growth may be false. The precursor's carbon has no sink in the model's main runs, so any that stays shuts the face, and limits the growth by assumption. A lack of deposition by the precursor alone, or a window's upper end, is therefore no sign that it's stable. In the other limit, if its carbon can also become graphite with no barrier, which may be too easy, the precursor alone first goes on depositing at 175 °C in rev-vdW-DF2. Only bare C atoms and chains become graphite, so any other fragments can jam the face, and delay that by over 100 K.", "rev-vdW-DF2": 0.0, "r²SCAN+rVV10": 0.0, "optB88-vdW": 0.0, "RPBE": 0.0}, {"member": "Mo(PF3)6", "note": "Near or below the simulated amounts of Si*, DFT's layers rebuild the face or react, so their saturation is unsure, and a real face may go on reacting.", "rev-vdW-DF2": 0.0, "r²SCAN+rVV10": 0.0, "optB88-vdW": 0.0, "RPBE": 0.0}, {"member": "MoBr4", "note": "Any metal from the precursor by itself grows at this compound face's rates, though it would soon cover the face, so such growth may be false. MoBr3 leaves as fast as its vapour pressure in the model allows at 400 °C in r²SCAN+rVV10. That rate is an upper bound, and the pressure can be several powers of ten off, so any etching, onset or end of growth there is unsure. Up to 400 °C the film is etched as MoBr3 in only some functionals (400 °C in RPBE), so that may be their error. At 400 °C that gas's vapour pressure is about 1e-4 Pa in rev-vdW-DF2, 1e-5 Pa in r²SCAN+rVV10, 1e-4 Pa in optB88-vdW and 1e8 Pa in RPBE.", "rev-vdW-DF2": 0.0, "r²SCAN+rVV10": 0.0, "optB88-vdW": 0.0, "RPBE": 0.0}, {"member": "MoCl4", "note": "Up to 400 °C the film is etched as MoCl3 in only some functionals (375 to 400 °C in RPBE), so that may be their error. At 375 °C that gas's vapour pressure is about 1e-4 Pa in rev-vdW-DF2, 1e-5 Pa in r²SCAN+rVV10, 1e-5 Pa in optB88-vdW and 1e8 Pa in RPBE.", "rev-vdW-DF2": 0.0, "r²SCAN+rVV10": 0.0, "optB88-vdW": 0.0, "RPBE": 0.0}, {"member": "MoCl5", "note": "Near or below the simulated amounts of Cl* and Si*, DFT's layers rebuild the face or react, so their saturation is unsure, and a real face may go on reacting.", "rev-vdW-DF2": 0.0, "r²SCAN+rVV10": 0.0, "optB88-vdW": 0.0, "RPBE": 0.0}, {"member": "MoF5", "note": "Any metal from the precursor by itself grows at this compound face's rates, though it would soon cover the face, so such growth may be false. That rate is an upper bound, and the pressure can be several powers of ten off, so any etching, onset or end of growth there is unsure. Growth counts as self-limited at 550 to 650 °C in rev-vdW-DF2; 500 to 650 °C in r²SCAN+rVV10; 475 to 650 °C in optB88-vdW, though it's unlimited at a lower temperature. Only thresholds tell the two apart, so it may still rise in step with the dose. At 600 °C in r²SCAN+rVV10; 525 °C in optB88-vdW the cycles don't settle, but swing, and their mean is given. Such swings need the model's uniform layer, and may not be real. Up to 400 °C the film is etched as MoF4 in only some functionals (400 °C in RPBE), so that may be their error. Near or below the simulated amounts of F*, DFT's layers rebuild the face or react, so their saturation is unsure, and a real face may go on reacting.", "rev-vdW-DF2": 0.0, "r²SCAN+rVV10": 0.0, "optB88-vdW": 0.0, "RPBE": 0.0}, {"member": "MoF6", "note": "Near or below the simulated amounts of F*, DFT's layers rebuild the face or react, so their saturation is unsure, and a real face may go on reacting.", "rev-vdW-DF2": 0.0, "r²SCAN+rVV10": 0.0, "optB88-vdW": 0.0, "RPBE": 0.0}, {"member": "MoH2Cp2", "note": "Any metal from the precursor by itself grows at this compound face's rates, though it would soon cover the face, so such growth may be false. The precursor's carbon has no sink in the model's main runs, so any that stays shuts the face, and limits the growth by assumption. A lack of deposition by the precursor alone, or a window's upper end, is therefore no sign that it's stable. In the other limit, if its carbon can also become graphite with no barrier, which may be too easy, the precursor alone still stops up to 650 °C in rev-vdW-DF2. Other residues, or fragments that don't reach bare C, can still shut the face, so that is no sign of stability either. Near or below the simulated amounts of Si*, DFT's layers rebuild the face or react, so their saturation is unsure, and a real face may go on reacting.", "rev-vdW-DF2": 0.0, "r²SCAN+rVV10": 0.0, "optB88-vdW": 0.0, "RPBE": 0.0}, {"member": "MoI4", "note": "With shared crowding, 0 K. At 300 °C rev-vdW-DF2 favours solid MoI2 after MoI4, by 0.14 eV an atom. The model keeps such atoms on top, for another dose to remove, so a real film may be less pure, or that solid. Any metal from the precursor by itself grows at this compound face's rates, though it would soon cover the face, so such growth may be false. MoI3 leaves as fast as its vapour pressure in the model allows at 425 °C in r²SCAN+rVV10. That rate is an upper bound, and the pressure can be several powers of ten off, so any etching, onset or end of growth there is unsure. In rev-vdW-DF2 MoI4's dose is over 10,000 times its vapour pressure at 50 to 75 °C, so it would probably just condense there. The model doesn't let it, so any growth there may be false. Near or below the simulated amounts of I* and Si*, DFT's layers rebuild the face or react, so their saturation is unsure, and a real face may go on reacting.", "RPBE": 0.0}, {"member": "MoO2Br2", "note": "SiO leaves as fast as its vapour pressure in the model allows at 550 to 650 °C in rev-vdW-DF2; 550 to 650 °C in optB88-vdW; 425 to 450 °C in RPBE. That rate is an upper bound, and the pressure can be several powers of ten off, so any etching, onset or end of growth there is unsure. Near or below the simulated amounts of O*, DFT's layers rebuild the face or react, so their saturation is unsure, and a real face may go on reacting.", "rev-vdW-DF2": 0.0, "r²SCAN+rVV10": 0.0, "optB88-vdW": 0.0, "RPBE": 0.0}, {"member": "MoO2Cl2", "note": "SiO leaves as fast as its vapour pressure in the model allows at 550 to 650 °C in rev-vdW-DF2; 550 to 650 °C in optB88-vdW. That rate is an upper bound, and the pressure can be several powers of ten off, so any etching, onset or end of growth there is unsure. Near or below the simulated amounts of O*, DFT's layers rebuild the face or react, so their saturation is unsure, and a real face may go on reacting.", "rev-vdW-DF2": 0.0, "r²SCAN+rVV10": 0.0, "optB88-vdW": 0.0, "RPBE": 0.0}, {"member": "MoOCl4", "note": "SiO leaves as fast as its vapour pressure in the model allows at 550 to 650 °C in rev-vdW-DF2; 550 to 650 °C in optB88-vdW. That rate is an upper bound, and the pressure can be several powers of ten off, so any etching, onset or end of growth there is unsure. Up to 400 °C the film is etched as MoOCl3 in only some functionals (175 to 400 °C in RPBE), so that may be their error. Near or below the simulated amounts of Cl* and O*, DFT's layers rebuild the face or react, so their saturation is unsure, and a real face may go on reacting.", "rev-vdW-DF2": 0.0, "r²SCAN+rVV10": 0.0, "optB88-vdW": 0.0, "RPBE": 0.0}]}]}